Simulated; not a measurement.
{"material": "Fm-3m TbAs(100) on P6₃/mmc BN(0001)", "family": "metals on semiconductors and insulators", "design": {"substrate": "BN", "film": "TbAs", "fit": 1}, "method": "One abrupt interface between two stoichiometric slabs in vacuum, at 0 K, with the film strained to the substrate. Each crystal was relaxed beforehand in r²SCAN+rVV10 in VASP. The learned potential PET-MAD ranked its faces and endings, and with D3 chose the arrangement, and but for a ferromagnet set the film's thinning and inner displacements and each slab's far face, which DFT holds as they are. r²SCAN+rVV10 in our DFT code (PAW, 480 eV, dipole correction) relaxed up to 6 Å on each side of the interface, and the same atoms of each slab alone, for up to three pairs of endings. The values are those of the pair with the highest work of separation less what its two cuts cost in the potential. Band edges are those of the unstrained bulk crystals in HSE06, plus any spin–orbit shift from r²SCAN in VASP, lined up by the atoms' potentials in each slab's middle, and followed to the interface along any field there.", "check_against_measurements": {"summary": "The barriers were compared with published measurements on 249 pairs, whatever face was measured and with a pair's two barriers related by its measured gap, and were 0.45 eV off for electrons and 0.53 for holes (root mean square), with the largest misses on wide gaps. Their differences between two substrates under one metal beat predicting none, though for electrons only narrowly without the gaps of over 5 eV, but those between two metals on one substrate didn't: they were 0.44 eV off against 0.38, though 70% of those measured at 0.2 eV or more had the right sign. The works were compared with those of 62 pairs, mostly from liquid drops on ceramics or glass and then raised by 28% (the median by which the solid metals' calculated surface energies exceed their liquids' measured surface tensions), and were 0.76 J/m² too high on average, most of all on nitrides, SiC and diamond, and their differences were worse than predicting none (1.04 against 0.54 J/m²). The dipole is unchecked. Where two metals' barriers were calculated to differ by 0.65 eV or more, the measured difference was typically a third of that, so a ranking of metals is the calculation's, and may not hold in real contacts. The 25 electron barriers that were calculated at 0.6 eV or less, with 1.5 eV or more for holes, were 0.5 eV too low on average. About a fifth of the library was added after this comparison: most of its magnets, ordered alloys and semimetals, every crystal of over 24 atoms, and those with Pr, Nd or a noble gas. Eleven electron barriers with those metals, seven of them Cr's, were then 0.77 eV off, or 0.43 without Cr on BN, which was 2.2 eV too low. Three more were stopped unfinished.", "properties": {"electron barrier": {"bar": "missed, with an error in a change of substrate of 0.63 eV, against a bar of 0.40 and 1.31 for predicting no change", "least_change_taken_as_resolved": "0.65 eV"}, "hole barrier": {"bar": "missed, with an error in a change of substrate of 0.80 eV, against a bar of 0.40 and 1.71 for predicting no change", "least_change_taken_as_resolved": "0.8 eV"}}, "failed": {"a barrier's change between two metals on one substrate": "an error of 0.44 eV, against a bar of 0.40 and 0.38 for predicting no change", "work of separation": "an error in a change of 1.04 J/m², against a bar of 0.45 and 0.54 for predicting no change"}}, "known_limit": "Against measurements of liquid metals on crystals with a gap, this method's works of separation did worse than predicting no change. They are those of ideal, clean faces, and can be many times the measured ones, above all on diamond, SiC and nitrides. Where our DFT code holds a lanthanide's 4f shell in the core, it uses pslibrary's PAW files with an added f projector. That projector was set by agreement with VASP, so a repeat in VASP isn't wholly independent.", "warnings": ["The 4f electrons of Tb are held in the core, as for a trivalent atom.", "Nothing tests whether the two crystals would react, or whether this interface could be grown. Other faces, endings or oxygen contents can give very different values."], "substrate": {"formula": "BN", "space_group": "P6_3/mmc", "lattice_lengths_A": [2.502, 2.502, 6.471], "face": "(0001)", "cells_in_the_ending": 1, "outer_planes_before_relaxing": "BN, BN at 3.2 Å", "hse06_gap_eV": 5.52, "spin_orbit_coupling_included": false, "bare_ionisation_energy_eV": 6.58, "bare_electron_affinity_eV": 1.07}, "film": {"formula": "TbAs", "space_group": "Fm-3m", "lattice_lengths_A": [5.824, 5.824, 5.824], "face": "(100)", "cells_in_the_ending": 1, "outer_planes_before_relaxing": "TbAs, TbAs at 2.9 Å", "bare_work_function_eV": 3.95}, "fit": "5 cells of TbAs(100) on 15 of BN(0001), with [031] along [7-5-20], in 81.3 Å² and 220 atoms; the film is strained by −0.2% and −3.9% in the plane and +0.8% along its normal", "values": {"electron_barrier_eV": 2.47, "hole_barrier_eV": 3.05, "work_of_separation_J_per_m2": 0.36, "shortest_distance_across_A": 3.71, "interface_dipole_eV": 0.41}, "standard_errors": {}, "definitions": {"electron_barrier_eV": "The substrate's conduction edge less the Fermi level.", "hole_barrier_eV": "The Fermi level less the substrate's valence edge.", "work_of_separation_J_per_m2": "The energy to part the interface into two relaxed slabs, with the film still strained.", "shortest_distance_across_A": "The shortest distance between an atom of the substrate and one of the film.", "interface_dipole_eV": "How far joining raises the film's levels against the substrate's, from where a common vacuum level puts them."}, "search": ["the learned potential PET-MAD, with D3's dispersion, relaxed 32 placings, and has a work of separation of 0.30 J/m² for this one", "BN ends, before relaxing and in one cell of its face, in BN, BN at 3.2 Å", "TbAs ends, before relaxing and in one cell of its face, in TbAs, TbAs at 2.9 Å", "the potential has no spin, and was given Y in place of Tb"], "other_endings": [], "bonding": "shortest distance across 3.71 Å (As–B, the film's atom first); contacts within 1.17 times their covalent radii and 0.7 Å of both atoms' shortest: none", "structure": {"cell_A": [[-2.502, 8.668, 0.0], [-8.758, -2.167, 0.0], [0.0, 0.0, 43.2]], "symbols": "B N B N B N B N B N B N B N B N B N B N B N B N B N B N B N B N B N B N B N B N B N B N B N B N B N B N B N B N B N B N B N B N B N B N B N B N B N B N B N B N B N B N B N B N B N B N B N B N B N B N B N B N B N B N B N B N B N B N B N B N B N B N B N B N B N B N B N B N B N B N B N B N B N B N B N B N B N B N B N B N B N B N B N B N B N B N B N B N B N B N Tb As Tb As Tb As Tb As Tb As Tb As Tb As Tb As Tb As Tb As Tb As Tb As Tb As Tb As Tb As Tb As Tb As Tb As Tb As Tb As", "substrate_atoms": 180, "positions_from_the_learned_potential_A": [[-7.49, 1.44, 7.01], [-6.24, 0.72, 7.01], [-6.27, 0.71, 10.33], [-7.52, 1.44, 10.33], [-7.51, 1.44, 13.7], [-6.26, 0.72, 13.7], [-6.26, 0.72, 16.93], [-7.51, 1.44, 16.93], [-7.5, 1.45, 20.3], [-6.24, 0.73, 20.29], [-6.24, 0.72, 23.52], [-7.49, 1.44, 23.55], [-8.74, 3.61, 7.01], [-7.49, 2.89, 7.01], [-7.52, 2.88, 10.33], [-8.77, 3.6, 10.33], [-8.76, 3.61, 13.7], [-7.51, 2.89, 13.7], [-7.51, 2.89, 16.93], [-8.76, 3.61, 16.93], [-8.74, 3.62, 20.29], [-7.49, 2.89, 20.3], [-7.49, 2.89, 23.56], [-8.74, 3.61, 23.58], [-9.99, 5.78, 7.01], [-8.74, 5.06, 7.01], [-8.77, 5.05, 10.33], [-10.02, 5.77, 10.33], [-10.01, 5.78, 13.7], [-8.76, 5.06, 13.7], [-8.76, 5.06, 16.93], [-10.01, 5.78, 16.93], [-10.0, 5.78, 20.29], [-8.74, 5.06, 20.29], [-8.74, 5.05, 23.58], [-10.0, 5.78, 23.6], [-4.99, 1.44, 7.01], [-3.74, 0.72, 7.01], [-3.76, 0.71, 10.33], [-5.01, 1.44, 10.33], [-5.0, 1.44, 13.7], [-3.75, 0.72, 13.7], [-3.75, 0.72, 16.93], [-5.0, 1.44, 16.93], [-4.99, 1.45, 20.29], [-3.74, 0.73, 20.29], [-3.74, 0.73, 23.53], [-4.99, 1.44, 23.5], [-6.24, 3.61, 7.01], [-4.99, 2.89, 7.01], [-5.01, 2.88, 10.33], [-6.27, 3.6, 10.33], [-6.26, 3.61, 13.7], [-5.0, 2.89, 13.7], [-5.0, 2.89, 16.93], [-6.26, 3.61, 16.93], [-6.24, 3.61, 20.3], [-4.99, 2.89, 20.29], [-4.99, 2.89, 23.53], [-6.24, 3.61, 23.56], [-7.49, 5.78, 7.01], [-6.24, 5.06, 7.01], [-6.27, 5.05, 10.33], [-7.52, 5.77, 10.33], [-7.51, 5.78, 13.7], [-6.26, 5.06, 13.7], [-6.26, 5.06, 16.93], [-7.51, 5.78, 16.93], [-7.49, 5.78, 20.29], [-6.24, 5.06, 20.29], [-6.24, 5.06, 23.56], [-7.49, 5.78, 23.54], [-6.24, -0.72, 7.01], [-7.49, 7.22, 7.01], [-7.52, 7.21, 10.33], [-6.27, -0.73, 10.33], [-6.26, -0.72, 13.7], [-7.51, 7.22, 13.7], [-7.51, 7.22, 16.93], [-6.26, -0.72, 16.93], [-6.24, -0.72, 20.29], [-7.49, 7.23, 20.29], [-7.49, 7.22, 23.53], [-6.24, -0.72, 23.53], [-2.49, 1.44, 7.01], [-1.23, 0.72, 7.01], [-1.26, 0.71, 10.33], [-2.51, 1.44, 10.33], [-2.5, 1.44, 13.7], [-1.25, 0.72, 13.7], [-1.25, 0.72, 16.93], [-2.5, 1.44, 16.93], [-2.49, 1.45, 20.29], [-1.24, 0.73, 20.29], [-1.23, 0.72, 23.52], [-2.49, 1.44, 23.54], [-3.74, 3.61, 7.01], [-2.49, 2.89, 7.01], [-2.51, 2.88, 10.33], [-3.76, 3.6, 10.33], [-3.75, 3.61, 13.7], [-2.5, 2.89, 13.7], [-2.5, 2.89, 16.93], [-3.75, 3.61, 16.93], [-3.74, 3.61, 20.3], [-2.49, 2.89, 20.29], [-2.49, 2.89, 23.54], [-3.74, 3.61, 23.55], [-4.99, 5.78, 7.01], [-3.74, 5.06, 7.01], [-3.76, 5.05, 10.33], [-5.01, 5.77, 10.33], [-5.0, 5.78, 13.7], [-3.75, 5.06, 13.7], [-3.75, 5.06, 16.93], [-5.0, 5.78, 16.93], [-4.99, 5.78, 20.29], [-3.74, 5.06, 20.3], [-3.74, 5.06, 23.56], [-4.99, 5.78, 23.57], [-3.74, -0.72, 7.01], [-4.99, 7.22, 7.01], [-5.01, 7.21, 10.33], [-3.76, -0.73, 10.33], [-3.75, -0.72, 13.7], [-5.0, 7.22, 13.7], [-5.0, 7.22, 16.93], [-3.75, -0.72, 16.93], [-3.74, -0.72, 20.3], [-4.99, 7.22, 20.29], [-4.99, 7.23, 23.55], [-3.74, -0.72, 23.55], [-8.74, -0.72, 7.01], [-7.49, -1.44, 7.01], [-7.52, -1.45, 10.33], [-8.77, -0.73, 10.33], [-8.76, -0.72, 13.7], [-7.51, -1.44, 13.7], [-7.51, -1.44, 16.93], [-8.76, -0.72, 16.93], [-8.74, -0.72, 20.29], [-7.49, -1.44, 20.29], [-7.49, -1.44, 23.56], [-8.74, -0.72, 23.53], [-1.23, 3.61, 7.01], [-8.74, 0.72, 7.01], [-8.77, 0.71, 10.33], [-1.26, 3.6, 10.33], [-1.25, 3.61, 13.7], [-8.76, 0.72, 13.7], [-8.76, 0.72, 16.93], [-1.25, 3.61, 16.93], [-1.24, 3.62, 20.29], [-8.75, 0.73, 20.29], [-8.74, 0.72, 23.53], [-1.24, 3.61, 23.54], [-2.49, 5.78, 7.01], [-9.99, 2.89, 7.01], [-10.02, 2.88, 10.33], [-2.51, 5.77, 10.33], [-2.5, 5.78, 13.7], [-10.01, 2.89, 13.7], [-10.01, 2.89, 16.93], [-2.5, 5.78, 16.93], [-2.49, 5.78, 20.3], [-10.0, 2.89, 20.3], [-9.99, 2.89, 23.57], [-2.49, 5.78, 23.58], [-3.74, 7.95, 7.01], [-2.49, 7.22, 7.01], [-2.51, 7.21, 10.33], [-3.76, 7.94, 10.33], [-3.75, 7.95, 13.7], [-2.5, 7.22, 13.7], [-2.5, 7.22, 16.93], [-3.75, 7.95, 16.93], [-3.74, 7.95, 20.29], [-2.49, 7.23, 20.29], [-2.49, 7.22, 23.56], [-3.74, 7.94, 23.52], [-7.42, -0.73, 36.04], [-1.54, 1.65, 36.19], [-1.54, 1.65, 33.24], [-7.42, -0.73, 33.2], [-7.42, -0.73, 30.28], [-7.3, 2.09, 30.33], [-1.54, 1.65, 27.5], [-7.42, -0.73, 27.34], [-4.42, 1.87, 36.04], [-7.3, 2.09, 36.19], [-7.29, 2.08, 33.24], [-4.42, 1.87, 33.2], [-4.42, 1.87, 30.28], [-4.29, 4.69, 30.33], [-7.3, 2.1, 27.5], [-4.42, 1.87, 27.34], [-7.17, 4.9, 36.04], [-10.05, 5.12, 36.19], [-10.05, 5.12, 33.24], [-7.17, 4.9, 33.2], [-7.17, 4.91, 30.28], [-4.54, -0.94, 30.33], [-10.05, 5.12, 27.48], [-7.17, 4.91, 27.33], [-4.17, 7.5, 36.04], [-4.54, -0.95, 36.19], [-4.54, -0.95, 33.24], [-4.17, 7.5, 33.2], [-4.17, 7.51, 30.28], [-1.54, 1.66, 30.33], [-4.55, -0.95, 27.49], [-4.17, 7.51, 27.33], [-1.42, 4.47, 36.04], [-4.29, 4.69, 36.19], [-4.29, 4.69, 33.24], [-1.42, 4.47, 33.2], [-1.42, 4.47, 30.28], [-10.05, 5.12, 30.32], [-4.29, 4.69, 27.5], [-1.42, 4.47, 27.34]], "relaxed_positions_A": [[-7.49, 1.44, 7.01], [-6.24, 0.72, 7.01], [-6.27, 0.71, 10.33], [-7.52, 1.44, 10.33], [-7.51, 1.44, 13.7], [-6.26, 0.72, 13.7], [-6.26, 0.72, 16.93], [-7.51, 1.44, 16.93], [-7.49, 1.45, 20.26], [-6.24, 0.72, 20.26], [-6.24, 0.72, 23.59], [-7.49, 1.45, 23.62], [-8.74, 3.61, 7.01], [-7.49, 2.89, 7.01], [-7.52, 2.88, 10.33], [-8.77, 3.6, 10.33], [-8.76, 3.61, 13.7], [-7.51, 2.89, 13.7], [-7.51, 2.89, 16.93], [-8.76, 3.61, 16.93], [-8.75, 3.61, 20.26], [-7.49, 2.89, 20.26], [-7.49, 2.89, 23.57], [-8.75, 3.61, 23.55], [-9.99, 5.78, 7.01], [-8.74, 5.06, 7.01], [-8.77, 5.05, 10.33], [-10.02, 5.77, 10.33], [-10.01, 5.78, 13.7], [-8.76, 5.06, 13.7], [-8.76, 5.06, 16.93], [-10.01, 5.78, 16.93], [-10.0, 5.78, 20.26], [-8.75, 5.06, 20.26], [-8.74, 5.06, 23.57], [-10.0, 5.78, 23.62], [-4.99, 1.44, 7.01], [-3.74, 0.72, 7.01], [-3.76, 0.71, 10.33], [-5.01, 1.44, 10.33], [-5.0, 1.44, 13.7], [-3.75, 0.72, 13.7], [-3.75, 0.72, 16.93], [-5.0, 1.44, 16.93], [-4.99, 1.45, 20.26], [-3.74, 0.72, 20.26], [-3.74, 0.73, 23.61], [-4.99, 1.44, 23.57], [-6.24, 3.61, 7.01], [-4.99, 2.89, 7.01], [-5.01, 2.88, 10.33], [-6.27, 3.6, 10.33], [-6.26, 3.61, 13.7], [-5.0, 2.89, 13.7], [-5.0, 2.89, 16.93], [-6.26, 3.61, 16.93], [-6.24, 3.61, 20.26], [-4.99, 2.89, 20.26], [-4.99, 2.89, 23.58], [-6.24, 3.61, 23.56], [-7.49, 5.78, 7.01], [-6.24, 5.06, 7.01], [-6.27, 5.05, 10.33], [-7.52, 5.77, 10.33], [-7.51, 5.78, 13.7], [-6.26, 5.06, 13.7], [-6.26, 5.06, 16.93], [-7.51, 5.78, 16.93], [-7.49, 5.78, 20.26], [-6.24, 5.06, 20.26], [-6.24, 5.06, 23.57], [-7.49, 5.78, 23.54], [-6.24, -0.72, 7.01], [-7.49, 7.22, 7.01], [-7.52, 7.21, 10.33], [-6.27, -0.73, 10.33], [-6.26, -0.72, 13.7], [-7.51, 7.22, 13.7], [-7.51, 7.22, 16.93], [-6.26, -0.72, 16.93], [-6.24, -0.72, 20.26], [-7.49, 7.22, 20.26], [-7.5, 7.22, 23.57], [-6.24, -0.72, 23.57], [-2.49, 1.44, 7.01], [-1.23, 0.72, 7.01], [-1.26, 0.71, 10.33], [-2.51, 1.44, 10.33], [-2.5, 1.44, 13.7], [-1.25, 0.72, 13.7], [-1.25, 0.72, 16.93], [-2.5, 1.44, 16.93], [-2.49, 1.45, 20.26], [-1.24, 0.72, 20.26], [-1.24, 0.72, 23.57], [-2.49, 1.45, 23.61], [-3.74, 3.61, 7.01], [-2.49, 2.89, 7.01], [-2.51, 2.88, 10.33], [-3.76, 3.6, 10.33], [-3.75, 3.61, 13.7], [-2.5, 2.89, 13.7], [-2.5, 2.89, 16.93], [-3.75, 3.61, 16.93], [-3.74, 3.61, 20.26], [-2.49, 2.89, 20.26], [-2.49, 2.89, 23.58], [-3.74, 3.61, 23.58], [-4.99, 5.78, 7.01], [-3.74, 5.06, 7.01], [-3.76, 5.05, 10.33], [-5.01, 5.77, 10.33], [-5.0, 5.78, 13.7], [-3.75, 5.06, 13.7], [-3.75, 5.06, 16.93], [-5.0, 5.78, 16.93], [-4.99, 5.78, 20.26], [-3.74, 5.06, 20.26], [-3.74, 5.06, 23.56], [-4.99, 5.78, 23.58], [-3.74, -0.72, 7.01], [-4.99, 7.22, 7.01], [-5.01, 7.21, 10.33], [-3.76, -0.73, 10.33], [-3.75, -0.72, 13.7], [-5.0, 7.22, 13.7], [-5.0, 7.22, 16.93], [-3.75, -0.72, 16.93], [-3.74, -0.72, 20.26], [-4.99, 7.22, 20.26], [-4.99, 7.22, 23.59], [-3.74, -0.72, 23.63], [-8.74, -0.72, 7.01], [-7.49, -1.44, 7.01], [-7.52, -1.45, 10.33], [-8.77, -0.73, 10.33], [-8.76, -0.72, 13.7], [-7.51, -1.44, 13.7], [-7.51, -1.44, 16.93], [-8.76, -0.72, 16.93], [-8.74, -0.72, 20.26], [-7.49, -1.44, 20.26], [-7.49, -1.44, 23.6], [-8.75, -0.72, 23.57], [-1.23, 3.61, 7.01], [-8.74, 0.72, 7.01], [-8.77, 0.71, 10.33], [-1.26, 3.6, 10.33], [-1.25, 3.61, 13.7], [-8.76, 0.72, 13.7], [-8.76, 0.72, 16.93], [-1.25, 3.61, 16.93], [-1.24, 3.61, 20.26], [-8.75, 0.72, 20.26], [-8.75, 0.72, 23.58], [-1.24, 3.61, 23.55], [-2.49, 5.78, 7.01], [-9.99, 2.89, 7.01], [-10.02, 2.88, 10.33], [-2.51, 5.77, 10.33], [-2.5, 5.78, 13.7], [-10.01, 2.89, 13.7], [-10.01, 2.89, 16.93], [-2.5, 5.78, 16.93], [-2.49, 5.78, 20.26], [-10.0, 2.89, 20.26], [-10.0, 2.89, 23.56], [-2.49, 5.78, 23.55], [-3.74, 7.95, 7.01], [-2.49, 7.22, 7.01], [-2.51, 7.21, 10.33], [-3.76, 7.94, 10.33], [-3.75, 7.95, 13.7], [-2.5, 7.22, 13.7], [-2.5, 7.22, 16.93], [-3.75, 7.95, 16.93], [-3.74, 7.95, 20.26], [-2.49, 7.22, 20.26], [-2.49, 7.22, 23.57], [-3.74, 7.95, 23.54], [-7.42, -0.73, 35.95], [-1.54, 1.65, 36.1], [-1.54, 1.65, 33.14], [-7.42, -0.73, 33.11], [-7.42, -0.73, 30.2], [-7.29, 2.09, 30.23], [-1.54, 1.65, 27.38], [-7.42, -0.73, 27.24], [-4.42, 1.87, 35.95], [-7.29, 2.09, 36.1], [-7.29, 2.09, 33.14], [-4.42, 1.87, 33.11], [-4.42, 1.87, 30.19], [-4.29, 4.69, 30.23], [-7.29, 2.08, 27.37], [-4.41, 1.87, 27.23], [-7.17, 4.9, 35.95], [-10.05, 5.12, 36.1], [-10.05, 5.12, 33.14], [-7.17, 4.9, 33.11], [-7.17, 4.9, 30.19], [-4.54, -0.95, 30.23], [-10.04, 5.12, 27.39], [-7.17, 4.9, 27.23], [-4.17, 7.51, 35.95], [-4.54, -0.95, 36.1], [-4.54, -0.95, 33.14], [-4.17, 7.5, 33.11], [-4.17, 7.5, 30.19], [-1.54, 1.65, 30.23], [-4.54, -0.95, 27.38], [-4.16, 7.5, 27.23], [-1.42, 4.47, 35.95], [-4.29, 4.69, 36.1], [-4.29, 4.69, 33.14], [-1.41, 4.47, 33.11], [-1.41, 4.47, 30.19], [-10.05, 5.12, 30.23], [-4.29, 4.69, 27.38], [-1.41, 4.47, 27.23]], "largest_force_eV_per_A": 0.055}, "run_times": ["structure search with the learned potential PET-MAD and D3 (220 atoms): 866 s on 16 vCPUs (AMD EPYC).", "r²SCAN+rVV10 potentials and edges of a bulk crystal in our DFT code (4 atoms): 3 s on 16 vCPUs (AMD EPYC).", "HSE06 band edges of a bulk crystal in our DFT code (4 atoms): 4 s on 16 vCPUs (AMD EPYC).", "r²SCAN+rVV10 relaxation of a slab in our DFT code, 3 runs (40 to 220 atoms): 28 to 258 s each on 16 vCPUs (AMD EPYC).", "r²SCAN+rVV10 single point of a slab in our DFT code, 3 runs (40 to 220 atoms): 24 to 282 s each on 16 vCPUs (AMD EPYC, Intel Xeon)."]}